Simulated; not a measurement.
{"property": "segregation of a dopant, solute or vacancy to a planar fault", "host": "GaSb", "host_structure": "zinc-blende", "fault": "intrinsic stacking fault on (1 1 1)", "guest": "interstitial Na, at a charge of +1", "series": ["Interstitials at the intrinsic stacking fault on (1 1 1) in zinc-blende GaSb"], "definition": "A segregation energy is that of the cell with the guest at a site, less that with it at the reference, 12.8 Å from the fault's middle. A negative one means that the fault binds the guest. The cell has a uniform background of opposite charge, and no free carriers. The record is for this charge alone, which needn't be the stable one. The fault is polar: in r²SCAN an electron's potential energy steps by −0.018 eV across it, as the height rises towards the cation face. So a positive guest lies 0.018 eV higher anywhere above the fault, until free carriers screen the step. Its energies are shifted to count from the crystal on the other side, with the repeated cell's own field taken out. Every method takes r²SCAN's step, so they agree more than they otherwise would.", "method": "r²SCAN, with plane waves and PAW, in a fixed periodic cell of 192 sites, in which the faults lie 28 Å apart and the guest 15.0 Å from its images. The learned potential PET-MAD, which knows no charge, relaxed 24 starts, in the empty spheres and bonds near the fault and far from it. r²SCAN relaxed every atom from 18 starts, among them the potential's lowest forms, shaken and without symmetry. The plane waves faded out smoothly about a cutoff of 360 eV, with Gaussian smearing of 0.01 eV, and energies are taken to zero width. The k-mesh was 2×2×1, shifted off Γ. The DFT code's search for lower electronic states ran on each final structure, and included magnetic ones. HSE06 and PBEsol repeated the main sites as single points on r²SCAN's structures, at 300 and 300 eV. The structures were scaled by 0.997 for PBEsol, which brings the pure host to that functional's own volume. There is no spin–orbit coupling, and no vibration or temperature. Neighbours are listed out to 3.24 Å, or to 1.22 times the nearest one's distance if that is more.", "known_errors": "No segregation energy has been checked against a measurement. Wider or longer cells moved ten guests' energies by 0.003 eV (3%) on average, and at most by 0.019. A search with about three times the starts, and harder shakes, changed one of 32 cases drawn at random by over 0.01 eV: an interstitial H, by 0.08. None of those guests had a lone pair.", "segregation_energy_on_the_lowest_site_found_in_the_fault's_own_layers_eV": {"r2SCAN": -0.241, "HSE06": -0.241, "PBEsol": -0.243}, "agreement": "The methods agree on the sign. They span 0.002, or 1% of their mean size.", "sites": [{"height_ang": -1.91, "segregation_energy_eV": {"r2SCAN": -0.241, "HSE06": -0.241, "PBEsol": -0.243}, "r2SCAN": {"neighbours_ang": "3 Ga at 2.895, 3 Sb at 2.993, 3 Sb at 3.274, 3 Ga at 3.454", "bader_charge_e": 0.82, "gap_on_a_mesh_that_misses_the_band_edges_eV": 1.08}}, {"height_ang": 4.89, "segregation_energy_eV": {"r2SCAN": 0.002}, "r2SCAN": {"neighbours_ang": "4 Ga at 2.798, 6 Sb at 3.108", "bader_charge_e": 0.8, "gap_on_a_mesh_that_misses_the_band_edges_eV": 1.04}}, {"height_ang": -4.89, "segregation_energy_eV": {"r2SCAN": 0.288}, "r2SCAN": {"neighbours_ang": "4 Sb at 2.808, 6 Ga at 3.110", "bader_charge_e": 0.79, "gap_on_a_mesh_that_misses_the_band_edges_eV": 1.05}}, {"height_ang": -5.76, "segregation_energy_eV": {"r2SCAN": -0.009}, "r2SCAN": {"neighbours_ang": "4 Ga at 2.799, 3 Sb at 3.103, 3 Sb at 3.112", "bader_charge_e": 0.8, "gap_on_a_mesh_that_misses_the_band_edges_eV": 1.04}}, {"height_ang": 5.77, "segregation_energy_eV": {"r2SCAN": 0.308}, "r2SCAN": {"neighbours_ang": "4 Sb at 2.808, 3 Ga at 3.105, 3 Ga at 3.111", "bader_charge_e": 0.79, "gap_on_a_mesh_that_misses_the_band_edges_eV": 1.04}}, {"height_ang": 11.97, "segregation_energy_eV": {"r2SCAN": 0.018}, "r2SCAN": {"neighbours_ang": "4 Ga at 2.798, 6 Sb at 3.108", "bader_charge_e": 0.8, "gap_on_a_mesh_that_misses_the_band_edges_eV": 1.0}}, {"height_ang": -11.97, "segregation_energy_eV": {"r2SCAN": 0.3}, "r2SCAN": {"neighbours_ang": "4 Sb at 2.807, 6 Ga at 3.109", "bader_charge_e": 0.79, "gap_on_a_mesh_that_misses_the_band_edges_eV": 1.0}}, {"height_ang": -12.85, "role": "the reference", "stands_at_eV": 0.0, "r2SCAN": {"neighbours_ang": "4 Ga at 2.798, 6 Sb at 3.108", "bader_charge_e": 0.8, "gap_on_a_mesh_that_misses_the_band_edges_eV": 1.0}}], "clean_fault_r2SCAN": {"energy_mJ_per_m2": 48.8, "expansion_along_the_normal_ang": 0.031, "volume_for_each_site_ang3": 28.86}, "perfect_crystal_r2SCAN": {"space_group": "F-43m (216)", "unstrained_cell_to_which_the_indices_refer": {"a_ang": 6.132, "b_ang": 6.132, "c_ang": 6.132, "alpha": 90.0, "beta": 90.0, "gamma": 90.0}, "bulk_modulus_at_fixed_shape_and_sites_GPa": 54, "unstrained_gap_eV": 0.42}, "structures_r2SCAN": {"about": "The atoms are those nearest the guest, in Å from it, with z along the fault's normal.", "cell_ang": [[13.009, -7.511, 0.0], [0.0, 15.021, 0.0], [0.0, 0.0, 28.356]], "at_a_height_of_-1.91_ang": ["Na 0.000 0.000 0.000", "Ga -2.266 1.310 -1.236", "Ga 0.001 -2.618 -1.237", "Ga 2.268 1.309 -1.236", "Sb -2.244 1.295 1.499", "Sb 2.243 1.295 1.499", "Sb 0.000 -2.591 1.498", "Sb -2.178 -1.257 -2.096", "Sb 2.178 -1.257 -2.097", "Sb 0.000 2.516 -2.096", "Ga -0.001 2.513 2.368", "Ga -2.177 -1.258 2.369", "Ga 2.177 -1.259 2.368"], "at_the_reference": ["Na 0.000 0.000 0.000", "Ga -2.283 1.319 -0.935", "Ga 0.001 -2.637 -0.935", "Ga 2.284 1.318 -0.934", "Ga -0.001 0.000 2.800", "Sb 2.197 1.269 1.793", "Sb -2.199 1.269 1.792", "Sb -0.001 -2.538 1.792", "Sb -2.196 -1.268 -1.800", "Sb 0.000 2.535 -1.800", "Sb 2.196 -1.268 -1.801"]}, "run_times": ["r²SCAN relaxation of the perfect crystal, in the DFT code (2 atoms): 9 s on 8 vCPUs (AMD EPYC).", "r²SCAN relaxation of a fault, with single points of it and of the perfect crystal, in the DFT code, 2 runs (16 to 28 atoms): 70 to 165 s each on 16 vCPUs (AMD EPYC).", "a search of a guest's sites and forms on the learned potential PET-MAD (192 atoms): 172 s on 16 vCPUs (AMD EPYC).", "r²SCAN runs of the wide cell without a guest, in the DFT code, 2 runs (192 atoms): 45 to 234 s each on 16 vCPUs (AMD EPYC).", "r²SCAN relaxation and single point of a guest at one site, in the DFT code, 18 runs (193 atoms): 611 to 2,610 s each on 16 vCPUs (AMD EPYC, Intel Xeon).", "HSE06 single points on r²SCAN's structures, in the DFT code (193 atoms): 62 s on one H100.", "PBEsol search for the perfect crystal's volume, in the DFT code (2 atoms): 5 s on 8 vCPUs (AMD EPYC).", "PBEsol single points on r²SCAN's structures, in the DFT code, 2 runs (193 atoms): 331 to 400 s each on 16 vCPUs (AMD EPYC)."]}